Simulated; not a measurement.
{"material": "Fd-3m LaRu₂(111) on P6₃/mmc LiO(0001)", "family": "metals on semiconductors and insulators", "design": {"substrate": "LiO", "film": "LaRu2", "fit": 1}, "method": "One abrupt interface between two stoichiometric slabs in vacuum, at 0 K, with the film strained to the substrate. Indices are on the axes of each space group's standard setting. Each crystal was relaxed beforehand in r²SCAN+rVV10 in VASP. The learned potential PET-MAD ranked its faces and endings, and with D3 chose the arrangement, and but for magnetic metals and some other magnets set the film's thinning and inner displacements and each slab's far face, which DFT holds as they are. r²SCAN+rVV10 in our DFT code (PAW, 480 eV, dipole correction) relaxed up to 6 Å on each side of the interface, and the same atoms of each slab alone, for up to three pairs of endings. The values are those of the pair with the highest work of separation less the cost of its two cuts, which is the potential's less what the bare slabs gain in DFT. Band edges are those of the unstrained bulk crystals in HSE06, plus any spin–orbit shift from r²SCAN in VASP, lined up by the atoms' potentials in each slab's middle, and followed to the interface along any field there.", "check_against_measurements": {"summary": "The barriers were compared with published measurements on 249 pairs, whatever face was measured and with a pair's two barriers related by its measured gap, and were 0.45 eV off for electrons and 0.53 for holes (root mean square), with the largest misses on wide gaps. Their differences between two substrates under one metal beat predicting none, though for electrons only narrowly without the gaps of over 5 eV, but those between two metals on one substrate didn't: they were 0.44 eV off against 0.38, though 70% of those measured at 0.2 eV or more had the right sign. The works were compared with those of 62 pairs, mostly from liquid drops on ceramics or glass and then raised by 28% (the median by which the solid metals' calculated surface energies exceed their liquids' measured surface tensions), and were 0.76 J/m² too high on average, most of all on nitrides, SiC and diamond, and their differences were worse than predicting none (1.04 against 0.54 J/m²). The dipole is unchecked. Where two metals' barriers were calculated to differ by 0.65 eV or more, the measured difference was typically a third of that, so a ranking of metals is the calculation's, and may not hold in real contacts. The 25 electron barriers that were calculated at 0.6 eV or less, with 1.5 eV or more for holes, were 0.5 eV too low on average. About a fifth of the library was added after this comparison: most of its magnets, ordered alloys and semimetals, every crystal of over 24 atoms, and those with Pr, Nd or a noble gas. Eleven electron barriers with those metals, seven of them Cr's, were then 0.77 eV off, or 0.43 without Cr on BN, which was 2.2 eV too low. Three more were stopped unfinished.", "properties": {"electron barrier": {"bar": "missed, with an error in a change of substrate of 0.63 eV, against a bar of 0.40 and 1.31 for predicting no change", "least_change_taken_as_resolved": "0.65 eV"}, "hole barrier": {"bar": "missed, with an error in a change of substrate of 0.80 eV, against a bar of 0.40 and 1.71 for predicting no change", "least_change_taken_as_resolved": "0.8 eV"}}, "failed": {"a barrier's change between two metals on one substrate": "an error of 0.44 eV, against a bar of 0.40 and 0.38 for predicting no change", "work of separation": "an error in a change of 1.04 J/m², against a bar of 0.45 and 0.54 for predicting no change"}}, "known_limit": "Against measurements of liquid metals on crystals with a gap, this method's works of separation did worse than predicting no change. They are those of ideal, clean faces, and can be many times the measured ones, above all on diamond, SiC and nitrides.", "warnings": ["Nothing tests how far the two crystals would react in time, or whether this interface could be grown. Other faces, endings or oxygen contents can give very different values."], "caution": "Some of these results are doubtful; see the notes after them.", "substrate": {"formula": "LiO", "space_group": "P6_3/mmc", "lattice_lengths_A": [3.1, 3.1, 7.562], "face": "(0001)", "cells_in_the_ending": 2, "outer_planes_before_relaxing": "Li, O₂ at 1.1 Å, Li₂ at 1.9 Å, O₂ at 2.7 Å", "on_the_relaxed_bare_face": "each element's outermost atom lies at a depth of 0.0 Å for Li and 0.6 Å for O", "hse06_gap_eV": 4.36, "r2scan_rvv10_gap_without_spin_orbit_coupling_eV": 2.72, "spin_orbit_coupling_included": false, "bare_ionisation_energy_eV": 4.11, "bare_electron_affinity_eV": -0.25}, "film": {"formula": "LaRu2", "space_group": "Fd-3m", "lattice_lengths_A": [7.657, 7.657, 7.657], "face": "(111)", "cells_in_the_ending": 1, "outer_planes_before_relaxing": "Ru, La at 0.6 Å, Ru₃ at 2.2 Å", "on_the_relaxed_bare_face": "each element's outermost atom lies at a depth of 0.0 Å for La and 0.4 Å for Ru", "note": "The lattice lengths are the unstrained crystal's, and the bare levels the strained film's.", "bare_work_function_eV": 2.47}, "fit": "2 cells of LaRu₂(111) on 6 of LiO(0001), with [10-1] along [01-10], in 49.9 Å² and 156 atoms; the film is strained by −0.8% and −0.8% in the plane and +1.8% along its normal", "values": {"electron_barrier_eV": 2.86, "hole_barrier_eV": 1.5, "work_of_separation_J_per_m2": 5.31, "shortest_distance_across_A": 1.78, "interface_dipole_eV": -0.14}, "standard_errors": {}, "definitions": {"electron_barrier_eV": "The substrate's conduction edge less the Fermi level.", "hole_barrier_eV": "The Fermi level less the substrate's valence edge.", "work_of_separation_J_per_m2": "The energy to part the interface into two relaxed slabs, with the film still strained.", "shortest_distance_across_A": "The shortest distance between an atom of the substrate and one of the film.", "interface_dipole_eV": "How far joining raises the film's levels against the substrate's, from where a common vacuum level puts them."}, "search": ["the learned potential PET-MAD, with D3's dispersion, relaxed 32 placings of 2 pairs of endings, and has a work of separation of 5.04 J/m² for this one", "LiO(0001) is made neutral by a partly filled outer plane, and ends, before relaxing and in 2 cells of its face, in Li, O₂ at 1.1 Å, Li₂ at 1.9 Å, O₂ at 2.7 Å", "LaRu₂ ends, before relaxing and in one cell of its face, in Ru, La at 0.6 Å, Ru₃ at 2.2 Å"], "other_endings": [], "bonding": "shortest distance across 1.78 Å (Ru–O, the film's atom first); contacts within 1.17 times their covalent radii and 0.7 Å of both atoms' shortest: Ru–O 8.0 per nm² at 1.78–2.09 Å, La–O 14.0 per nm² at 2.08–2.57 Å", "structure": {"cell_A": [[-4.651, -2.685, 0.0], [4.651, -8.055, 0.0], [0.0, 0.0, 46.08]], "symbols": "Li O O Li Li O O Li Li O O Li Li O O Li Li O O Li Li O O Li Li O O Li Li O O Li Li O O Li Li O O Li Li O O Li Li O O Li Li O O Li Li O O Li Li O O Li Li O O Li Li O O Li Li O O Li Li O O Li Li O O Li Li O O Li Li O O Li Li O O Li Li O O Li Li O O Li Li O O Li Li O O Li Li O O Li Li O O Li Li O O Li La Ru Ru Ru La Ru La Ru Ru Ru La Ru La Ru Ru Ru La Ru La Ru Ru Ru La Ru La Ru Ru Ru La Ru La Ru Ru Ru La Ru", "substrate_atoms": 120, "positions_from_the_learned_potential_A": [[3.07, -5.39, 6.71], [0.07, -3.54, 7.44], [-1.59, -6.29, 7.28], [1.47, -4.53, 8.19], [0.09, -7.1, 7.97], [0.02, -3.57, 8.97], [-1.58, -6.28, 8.81], [-1.54, -8.05, 9.98], [-0.01, -5.38, 10.0], [1.55, -4.48, 11.1], [-0.0, -7.16, 11.1], [-0.0, -3.58, 11.87], [-1.55, -6.27, 11.87], [1.55, -4.48, 12.64], [-0.0, -7.16, 12.64], [-1.55, -8.06, 13.76], [-0.0, -5.37, 13.76], [-0.0, -3.58, 14.89], [-1.55, -6.27, 14.89], [1.55, -4.48, 15.66], [-0.0, -7.16, 15.66], [-0.0, -3.58, 16.43], [-1.55, -6.27, 16.43], [-1.55, -8.06, 17.55], [-0.0, -5.37, 17.55], [1.55, -4.48, 18.67], [-0.0, -7.16, 18.67], [-0.0, -3.58, 19.44], [-1.55, -6.27, 19.44], [1.57, -4.46, 20.18], [0.0, -7.19, 20.18], [-1.42, -8.14, 21.4], [0.27, -5.68, 21.45], [0.15, -3.46, 22.29], [-1.48, -6.35, 22.4], [1.67, -4.56, 23.18], [0.07, -7.68, 23.42], [0.18, -3.45, 23.8], [-1.43, -6.33, 23.91], [0.89, -6.27, 24.8], [1.52, -2.71, 6.71], [-1.48, -0.86, 7.44], [-3.14, -3.61, 7.28], [-0.08, -1.84, 8.19], [-1.46, -4.42, 7.97], [-1.53, -0.89, 8.97], [-3.13, -3.59, 8.81], [-3.09, -5.37, 9.98], [-1.56, -2.69, 10.0], [-0.0, -1.79, 11.1], [-1.55, -4.48, 11.1], [-1.55, -0.9, 11.87], [-3.1, -3.58, 11.87], [-0.0, -1.79, 12.64], [-1.55, -4.48, 12.64], [-3.1, -5.37, 13.76], [-1.55, -2.69, 13.76], [-1.55, -0.9, 14.89], [-3.1, -3.58, 14.89], [-0.0, -1.79, 15.66], [-1.55, -4.48, 15.66], [-1.55, -0.9, 16.43], [-3.1, -3.58, 16.43], [-3.1, -5.37, 17.55], [-1.55, -2.69, 17.55], [-0.0, -1.79, 18.67], [-1.55, -4.48, 18.67], [-1.55, -0.9, 19.44], [-3.1, -3.58, 19.44], [-0.01, -1.75, 20.2], [-1.55, -4.46, 20.19], [-2.92, -5.42, 21.39], [-1.52, -2.55, 21.41], [-1.66, -1.11, 22.92], [-2.78, -3.8, 23.25], [0.11, -1.58, 22.91], [-1.11, -4.67, 23.03], [-2.26, -2.5, 25.83], [-0.26, -0.9, 25.7], [-1.5, -2.63, 24.01], [-0.03, -0.02, 6.71], [1.62, -6.23, 7.44], [-0.04, -8.98, 7.28], [3.02, -7.21, 8.19], [1.64, -9.79, 7.97], [1.57, -6.26, 8.97], [-0.03, -8.96, 8.81], [-4.64, -2.68, 9.98], [1.54, -8.06, 10.0], [3.1, -7.16, 11.1], [1.55, -9.85, 11.1], [1.55, -6.27, 11.87], [-0.0, -8.95, 11.87], [3.1, -7.16, 12.64], [1.55, -9.85, 12.64], [0.0, 0.0, 13.76], [1.55, -8.06, 13.76], [1.55, -6.27, 14.89], [-0.0, -8.95, 14.89], [3.1, -7.16, 15.66], [1.55, -9.85, 15.66], [1.55, -6.27, 16.43], [-0.0, -8.95, 16.43], [0.0, 0.0, 17.55], [1.55, -8.06, 17.55], [3.1, -7.16, 18.67], [1.55, -9.85, 18.67], [1.55, -6.27, 19.44], [-0.0, -8.95, 19.44], [3.08, -7.17, 20.17], [-3.11, -1.81, 20.19], [-0.06, -10.55, 21.14], [1.35, -8.24, 21.47], [1.43, -6.32, 22.87], [-0.08, -9.17, 22.36], [3.01, -7.25, 22.88], [1.28, -9.95, 23.18], [0.78, -4.6, 26.04], [0.9, -8.09, 25.15], [2.69, -8.71, 24.79], [2.41, -7.79, 39.37], [2.18, -4.85, 37.86], [-0.03, -6.13, 37.84], [-0.17, -8.72, 37.83], [2.15, -7.42, 36.09], [0.58, -4.68, 35.63], [-0.96, -7.41, 35.0], [-0.95, -4.73, 33.35], [1.43, -3.31, 33.31], [1.33, -6.0, 33.34], [-0.97, -7.39, 31.65], [2.11, -7.31, 31.17], [0.51, -4.67, 30.62], [0.58, -7.11, 28.83], [3.02, -5.84, 28.97], [-1.89, -6.21, 28.64], [-2.92, -4.95, 25.31], [0.27, -4.91, 27.7], [-2.24, -5.11, 39.37], [-2.47, -2.17, 37.86], [-0.03, -0.76, 37.84], [-0.17, -3.35, 37.83], [-2.5, -4.73, 36.09], [0.58, -10.05, 35.63], [-0.96, -2.04, 35.0], [3.7, -7.42, 33.35], [1.43, -8.68, 33.31], [-3.32, -3.31, 33.34], [-0.97, -1.96, 31.58], [-2.58, -4.61, 31.13], [0.64, -10.03, 30.38], [0.78, -2.08, 28.79], [-1.66, -3.67, 28.73], [2.69, -8.31, 28.81], [0.4, -9.56, 26.59], [-1.11, -1.79, 27.28]], "relaxed_positions_A": [[3.07, -5.39, 6.71], [0.07, -3.54, 7.44], [-1.59, -6.29, 7.28], [1.47, -4.53, 8.19], [0.09, -7.1, 7.97], [0.02, -3.57, 8.97], [-1.58, -6.28, 8.81], [-1.54, -8.05, 9.98], [-0.01, -5.38, 10.0], [1.55, -4.48, 11.1], [0.0, -7.16, 11.1], [0.0, -3.58, 11.87], [-1.55, -6.27, 11.87], [1.55, -4.48, 12.64], [0.0, -7.16, 12.64], [-1.55, -8.06, 13.76], [0.0, -5.37, 13.76], [0.0, -3.58, 14.89], [-1.55, -6.27, 14.89], [1.55, -4.48, 15.66], [0.0, -7.16, 15.66], [0.0, -3.58, 16.43], [-1.55, -6.27, 16.43], [-1.55, -8.06, 17.55], [0.0, -5.37, 17.55], [1.55, -4.48, 18.67], [0.0, -7.16, 18.67], [0.0, -3.58, 19.44], [-1.55, -6.27, 19.44], [1.57, -4.5, 20.2], [-0.0, -7.18, 20.19], [-1.43, -8.1, 21.28], [0.2, -5.64, 21.5], [0.09, -3.33, 22.4], [-1.55, -6.22, 22.51], [1.62, -4.51, 23.22], [-0.08, -7.61, 23.34], [0.13, -3.35, 23.9], [-1.47, -6.26, 24.03], [0.6, -6.27, 24.77], [1.52, -2.71, 6.71], [-1.48, -0.86, 7.44], [-3.14, -3.61, 7.28], [-0.08, -1.84, 8.19], [-1.46, -4.42, 7.97], [-1.53, -0.89, 8.97], [-3.13, -3.59, 8.81], [-3.09, -5.37, 9.98], [-1.56, -2.69, 10.0], [0.0, -1.79, 11.1], [-1.55, -4.48, 11.1], [-1.55, -0.9, 11.87], [-3.1, -3.58, 11.87], [0.0, -1.79, 12.64], [-1.55, -4.48, 12.64], [-3.1, -5.37, 13.76], [-1.55, -2.69, 13.76], [-1.55, -0.9, 14.89], [-3.1, -3.58, 14.89], [0.0, -1.79, 15.66], [-1.55, -4.48, 15.66], [-1.55, -0.9, 16.43], [-3.1, -3.58, 16.43], [-3.1, -5.37, 17.55], [-1.55, -2.69, 17.55], [0.0, -1.79, 18.67], [-1.55, -4.48, 18.67], [-1.55, -0.9, 19.44], [-3.1, -3.58, 19.44], [0.02, -1.76, 20.21], [-1.56, -4.49, 20.21], [-3.03, -5.52, 21.22], [-1.47, -2.33, 21.46], [-1.68, -1.03, 22.97], [-2.88, -3.58, 23.95], [0.15, -1.45, 23.14], [-1.28, -4.48, 23.21], [-2.81, -3.04, 27.03], [-0.71, -1.09, 25.81], [-1.47, -2.4, 24.32], [-0.03, -0.02, 6.71], [1.62, -6.23, 7.44], [-0.04, -8.98, 7.28], [3.02, -7.21, 8.19], [1.64, -9.79, 7.97], [1.57, -6.26, 8.97], [-0.03, -8.96, 8.81], [-4.64, -2.68, 9.98], [1.54, -8.06, 10.0], [3.1, -7.16, 11.1], [1.55, -9.85, 11.1], [1.55, -6.27, 11.87], [0.0, -8.95, 11.87], [3.1, -7.16, 12.64], [1.55, -9.85, 12.64], [0.0, 0.0, 13.76], [1.55, -8.06, 13.76], [1.55, -6.27, 14.89], [0.0, -8.95, 14.89], [3.1, -7.16, 15.66], [1.55, -9.85, 15.66], [1.55, -6.27, 16.43], [0.0, -8.95, 16.43], [0.0, 0.0, 17.55], [1.55, -8.06, 17.55], [3.1, -7.16, 18.67], [1.55, -9.85, 18.67], [1.55, -6.27, 19.44], [0.0, -8.95, 19.44], [3.08, -7.16, 20.19], [-3.09, -1.79, 20.2], [-0.06, -10.51, 21.11], [1.31, -8.22, 21.43], [1.35, -6.3, 22.95], [-0.13, -9.13, 22.33], [2.95, -7.19, 22.76], [1.2, -9.76, 23.38], [0.53, -4.85, 26.13], [0.76, -8.29, 25.13], [2.53, -8.31, 24.64], [2.03, -8.1, 39.57], [1.8, -5.16, 38.06], [-0.41, -6.44, 38.04], [-0.55, -9.03, 38.04], [1.78, -7.73, 36.3], [0.2, -4.99, 35.83], [-1.34, -7.72, 35.21], [-1.33, -5.04, 33.55], [1.05, -3.62, 33.51], [0.96, -6.3, 33.55], [-1.33, -7.68, 31.87], [1.82, -7.62, 31.33], [0.18, -4.94, 30.92], [0.26, -7.27, 29.07], [2.67, -6.07, 29.04], [-2.02, -6.23, 28.8], [-3.03, -5.07, 25.58], [0.74, -4.99, 27.89], [-2.62, -5.42, 39.57], [-2.85, -2.48, 38.06], [-0.41, -1.07, 38.04], [-0.55, -3.66, 38.04], [-2.87, -5.04, 36.3], [0.2, -10.36, 35.83], [-1.34, -2.35, 35.21], [3.33, -7.73, 33.55], [1.05, -8.99, 33.51], [-3.69, -3.62, 33.55], [-1.32, -2.26, 31.82], [-2.91, -4.87, 31.24], [0.32, -10.32, 30.6], [0.27, -2.72, 29.01], [-2.29, -3.8, 28.91], [2.48, -8.5, 29.03], [0.06, -9.53, 26.65], [-1.32, -1.89, 27.48]], "largest_force_eV_per_A": 0.039}, "notes_on_the_results": {"warnings": ["LiO's bare levels, and so the dipole, are those of its partly filled plane, and may be far from a real surface's. So may the line-up, where the crystals hardly bond.", "The joined cell has rearranged, moving an atom of O in LiO by 3.9 Å and an atom of Ru in LaRu₂ by 3.6 Å, and another search could end elsewhere.", "The crystals have begun to react or mix, and the values include that. These atoms have lost at least half of their shortest bonds to their own crystal, and are bonded to the other: 2 O of LiO (from O to La), 3 O of LiO (from O to Ru) and 1 La of LaRu₂ (from Ru to O).", "Alone, the slab of LaRu₂ has rearranged, moving an atom of La by 2.8 Å. Its bare levels are that slab's, and the work is measured against it."]}, "run_times": ["structure search with the learned potential PET-MAD and D3 (156 atoms): 537 s on 16 vCPUs (AMD EPYC).", "r²SCAN+rVV10 potentials and edges of a bulk crystal in our DFT code (8 atoms): 4 s on 16 vCPUs (AMD EPYC).", "HSE06 band edges of a bulk crystal in our DFT code (8 atoms): 3 s on 16 vCPUs (AMD EPYC).", "r²SCAN+rVV10 relaxation of a slab in our DFT code, 4 runs (120 to 156 atoms): 144 to 1,336 s each on 16 vCPUs (Intel Xeon).", "r²SCAN+rVV10 single point of a slab in our DFT code, 2 runs (120 to 156 atoms): 84 to 234 s each on 16 vCPUs (AMD EPYC, Intel Xeon).", "r²SCAN+rVV10 relaxation of a slab in our DFT code (36 atoms): 204 s on 16 vCPUs (Intel Xeon).", "r²SCAN+rVV10 single point of a slab in our DFT code (36 atoms): 158 s on 16 vCPUs (Intel Xeon)."]}